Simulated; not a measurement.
{"series": "On oxides, GeF₄ hands one F to a metal atom, while the rest of it bonds to an O atom", "what_changes": "the surface", "about": "These values are gathered from the members' own records, and the series may have further members that aren't given here. A pair of members is compared in the methods that have both. The methods disagree on it if two put it in opposite orders, each by more than any stated margin, and it's otherwise too close to tell if one is within that margin. Signs are counted likewise. A percentage is null where the mean size is within the margin. Agreement between methods doesn't show that they're right.", "quantities": [{"quantity": "the barrier from the lowest earlier minimum on the surface to the saddle, in eV", "methods_and_checks": ["A model of a step in thermal atomic layer etching. Materials and reagents are varied systematically, so this pair needn't be a known or workable etch. A star marks what is bound to the surface. Each gas is the one written molecule, though some would condense or form dimers, as those of Al and Ga do strongly. Plane-wave PAW DFT on slabs in the DFT code, with no zero-point terms. A learned potential proposed the structures, r²SCAN+rVV10 converged them, and any other method is a single point on those. This sort of step hasn't been checked against measurements on surfaces. RPBE has no dispersion term, so can put a state that dispersion binds, as it does a large adsorbed molecule, far too high. The methods' agreement is therefore also counted without it. A search with twice the effort and another seed led DFT to a highest saddle or a product over 0.1 eV lower in 8 of 28 repeated cases (by up to 1.19 eV), and to another sort of outcome in 3. On bare oxides alone, it found a lower one in 4 of 7. Products in which the halogen has also taken the site of one of the surface's O weren't sought, so the series leave out the few that turned up. "], "members": [{"member": "amorphous SiO₂ with 1.4 free OH per nm²", "note": "No reliable value was found."}, {"member": "bare MgO(100)", "note": "O* + GeF₄ → O–GeF₃* + F*. Ge goes to a bridging O that isn't bonded to that Mg atom. The Ge–O bond forms before the path's start. A rough scan in DFT found no higher saddle on the way into that adduct. DFT also followed a path whose top lies 1.39 eV lower. Its path's highest saddle is another motion's."}, {"member": "bare monoclinic HfO₂(-111)", "note": "O* + GeF₄ → O–GeF₃* + F*. Ge goes to a bridging O of the same Hf atom. The Ge–O bond is already made at the path's start, so its saddle is only a later part's, and an earlier one may lie higher. Its own record lists a doubt.", "r²SCAN+rVV10": 0.16, "HSE06-D3(BJ)": 0.05, "rev-vdW-DF2": 0.0, "RPBE": -0.35, "ωB97M-V": 0.09}, {"member": "bare wurtzite ZnO(10-10)", "note": "O* + GeF₄ → O–GeF₃* + F*. Ge goes to a bridging O that isn't bonded to that Zn atom. The Ge–O bond is already made at the path's start, so its saddle is only a later part's, and an earlier one may lie higher. Its own record lists a doubt.", "r²SCAN+rVV10": 0.75, "HSE06-D3(BJ)": 0.88, "rev-vdW-DF2": 0.69, "RPBE": 0.73, "ωB97M-V": 0.73}, {"member": "bare α-MoO₃(010)", "note": "O* + GeF₄ → O–GeF₃* + F*. Ge goes to a terminal O of the same Mo atom. HSE06-D3(BJ) is less sure here. Its own record lists a doubt.", "r²SCAN+rVV10": 0.73, "HSE06-D3(BJ)": 0.93, "rev-vdW-DF2": 0.78, "RPBE": 1.11, "ωB97M-V": 0.92}], "agreement": {"margin": 0.03, "all methods but RPBE": {"on_each_member's_sign": {"agree": 2, "disagree": 0, "too_close_to_tell": 1}, "on_each_pair's_order": {"agree": 2, "disagree": 0, "too_close_to_tell": 1}}, "all methods": {"on_each_member's_sign": {"agree": 2, "disagree": 1}, "on_each_pair's_order": {"agree": 2, "disagree": 0, "too_close_to_tell": 1}}, "HSE06-D3(BJ) against r²SCAN+rVV10": {"on_each_member's_sign": {"agree": 3, "disagree": 0}, "on_each_pair's_order": {"agree": 2, "disagree": 0, "too_close_to_tell": 1}, "mean_difference": 0.0733, "mean_absolute_difference_as_percent_of_the_mean_size": 26.8, "mean_absolute_difference_in_changes_between_members_as_percent_of_their_mean_size": 52.5}, "rev-vdW-DF2 against r²SCAN+rVV10": {"on_each_member's_sign": {"agree": 2, "disagree": 0, "too_close_to_tell": 1}, "on_each_pair's_order": {"agree": 2, "disagree": 0, "too_close_to_tell": 1}, "mean_difference": -0.0567, "mean_absolute_difference_as_percent_of_the_mean_size": 16.5, "mean_absolute_difference_in_changes_between_members_as_percent_of_their_mean_size": 35.6}, "ωB97M-V against r²SCAN+rVV10": {"on_each_member's_sign": {"agree": 3, "disagree": 0}, "on_each_pair's_order": {"agree": 2, "disagree": 0, "too_close_to_tell": 1}, "mean_difference": 0.0333, "mean_absolute_difference_as_percent_of_the_mean_size": 17.1, "mean_absolute_difference_in_changes_between_members_as_percent_of_their_mean_size": 44.1}, "RPBE against r²SCAN+rVV10": {"on_each_member's_sign": {"agree": 2, "disagree": 1}, "on_each_pair's_order": {"agree": 2, "disagree": 0, "too_close_to_tell": 1}, "mean_difference": -0.05, "mean_absolute_difference_as_percent_of_the_mean_size": 55.5, "mean_absolute_difference_in_changes_between_members_as_percent_of_their_mean_size": 150.8}}}, {"quantity": "the largest rise on the whole way from the reactants to the products, any desorption included, in eV", "methods_and_checks": ["A model of a step in thermal atomic layer etching. Materials and reagents are varied systematically, so this pair needn't be a known or workable etch. A star marks what is bound to the surface. Each gas is the one written molecule, though some would condense or form dimers, as those of Al and Ga do strongly. Plane-wave PAW DFT on slabs in the DFT code, with no zero-point terms. A learned potential proposed the structures, r²SCAN+rVV10 converged them, and any other method is a single point on those. This sort of step hasn't been checked against measurements on surfaces. RPBE has no dispersion term, so can put a state that dispersion binds, as it does a large adsorbed molecule, far too high. The methods' agreement is therefore also counted without it. A search with twice the effort and another seed led DFT to a highest saddle or a product over 0.1 eV lower in 8 of 28 repeated cases (by up to 1.19 eV), and to another sort of outcome in 3. On bare oxides alone, it found a lower one in 4 of 7. Products in which the halogen has also taken the site of one of the surface's O weren't sought, so the series leave out the few that turned up. "], "members": [{"member": "amorphous SiO₂ with 1.4 free OH per nm²", "note": "No reliable value was found."}, {"member": "bare MgO(100)", "note": "O* + GeF₄ → O–GeF₃* + F*. Ge goes to a bridging O that isn't bonded to that Mg atom. The Ge–O bond forms before the path's start. A rough scan in DFT found no higher saddle on the way into that adduct. DFT also followed a path whose top lies 1.39 eV lower. Its path's highest saddle is another motion's."}, {"member": "bare monoclinic HfO₂(-111)", "note": "O* + GeF₄ → O–GeF₃* + F*. Ge goes to a bridging O of the same Hf atom. The Ge–O bond is already made at the path's start, so its saddle is only a later part's, and an earlier one may lie higher. Its own record lists a doubt.", "r²SCAN+rVV10": 0.16, "HSE06-D3(BJ)": 0.05, "rev-vdW-DF2": 0.0, "RPBE": 0.02, "ωB97M-V": 0.09}, {"member": "bare wurtzite ZnO(10-10)", "note": "O* + GeF₄ → O–GeF₃* + F*. Ge goes to a bridging O that isn't bonded to that Zn atom. The Ge–O bond is already made at the path's start, so its saddle is only a later part's, and an earlier one may lie higher. Its own record lists a doubt.", "r²SCAN+rVV10": 0.75, "HSE06-D3(BJ)": 0.88, "rev-vdW-DF2": 0.69, "RPBE": 0.73, "ωB97M-V": 0.73}, {"member": "bare α-MoO₃(010)", "note": "O* + GeF₄ → O–GeF₃* + F*. Ge goes to a terminal O of the same Mo atom. HSE06-D3(BJ) is less sure here. Its own record lists a doubt.", "r²SCAN+rVV10": 0.73, "HSE06-D3(BJ)": 0.93, "rev-vdW-DF2": 0.78, "RPBE": 1.47, "ωB97M-V": 0.92}], "agreement": {"margin": 0.03, "all methods but RPBE": {"on_each_member's_sign": {"agree": 2, "disagree": 0, "too_close_to_tell": 1}, "on_each_pair's_order": {"agree": 2, "disagree": 0, "too_close_to_tell": 1}}, "all methods": {"on_each_member's_sign": {"agree": 2, "disagree": 0, "too_close_to_tell": 1}, "on_each_pair's_order": {"agree": 2, "disagree": 0, "too_close_to_tell": 1}}, "HSE06-D3(BJ) against r²SCAN+rVV10": {"on_each_member's_sign": {"agree": 3, "disagree": 0}, "on_each_pair's_order": {"agree": 2, "disagree": 0, "too_close_to_tell": 1}, "mean_difference": 0.0733, "mean_absolute_difference_as_percent_of_the_mean_size": 26.8, "mean_absolute_difference_in_changes_between_members_as_percent_of_their_mean_size": 52.5}, "rev-vdW-DF2 against r²SCAN+rVV10": {"on_each_member's_sign": {"agree": 2, "disagree": 0, "too_close_to_tell": 1}, "on_each_pair's_order": {"agree": 2, "disagree": 0, "too_close_to_tell": 1}, "mean_difference": -0.0567, "mean_absolute_difference_as_percent_of_the_mean_size": 16.5, "mean_absolute_difference_in_changes_between_members_as_percent_of_their_mean_size": 35.6}, "ωB97M-V against r²SCAN+rVV10": {"on_each_member's_sign": {"agree": 3, "disagree": 0}, "on_each_pair's_order": {"agree": 2, "disagree": 0, "too_close_to_tell": 1}, "mean_difference": 0.0333, "mean_absolute_difference_as_percent_of_the_mean_size": 17.1, "mean_absolute_difference_in_changes_between_members_as_percent_of_their_mean_size": 44.1}, "RPBE against r²SCAN+rVV10": {"on_each_member's_sign": {"agree": 2, "disagree": 0, "too_close_to_tell": 1}, "on_each_pair's_order": {"agree": 2, "disagree": 0, "too_close_to_tell": 1}, "mean_difference": 0.193, "mean_absolute_difference_as_percent_of_the_mean_size": 54.9, "mean_absolute_difference_in_changes_between_members_as_percent_of_their_mean_size": 149.2}}}, {"quantity": "the saddle's energy from the gas, in eV", "methods_and_checks": ["A model of a step in thermal atomic layer etching. Materials and reagents are varied systematically, so this pair needn't be a known or workable etch. A star marks what is bound to the surface. Each gas is the one written molecule, though some would condense or form dimers, as those of Al and Ga do strongly. Plane-wave PAW DFT on slabs in the DFT code, with no zero-point terms. A learned potential proposed the structures, r²SCAN+rVV10 converged them, and any other method is a single point on those. This sort of step hasn't been checked against measurements on surfaces. RPBE has no dispersion term, so can put a state that dispersion binds, as it does a large adsorbed molecule, far too high. The methods' agreement is therefore also counted without it. A search with twice the effort and another seed led DFT to a highest saddle or a product over 0.1 eV lower in 8 of 28 repeated cases (by up to 1.19 eV), and to another sort of outcome in 3. On bare oxides alone, it found a lower one in 4 of 7. Products in which the halogen has also taken the site of one of the surface's O weren't sought, so the series leave out the few that turned up. "], "members": [{"member": "amorphous SiO₂ with 1.4 free OH per nm²", "note": "No reliable value was found."}, {"member": "bare MgO(100)", "note": "O* + GeF₄ → O–GeF₃* + F*. Ge goes to a bridging O that isn't bonded to that Mg atom. The Ge–O bond forms before the path's start. A rough scan in DFT found no higher saddle on the way into that adduct. DFT also followed a path whose top lies 1.39 eV lower. Its path's highest saddle is another motion's."}, {"member": "bare monoclinic HfO₂(-111)", "note": "O* + GeF₄ → O–GeF₃* + F*. Ge goes to a bridging O of the same Hf atom. The Ge–O bond is already made at the path's start, so its saddle is only a later part's, and an earlier one may lie higher. Its own record lists a doubt.", "r²SCAN+rVV10": -2.73, "HSE06-D3(BJ)": -2.62, "rev-vdW-DF2": -2.26, "RPBE": -1.15, "ωB97M-V": -2.76}, {"member": "bare wurtzite ZnO(10-10)", "note": "O* + GeF₄ → O–GeF₃* + F*. Ge goes to a bridging O that isn't bonded to that Zn atom. The Ge–O bond is already made at the path's start, so its saddle is only a later part's, and an earlier one may lie higher. Its own record lists a doubt.", "r²SCAN+rVV10": -1.83, "HSE06-D3(BJ)": -1.64, "rev-vdW-DF2": -1.44, "RPBE": -0.59, "ωB97M-V": -1.87}, {"member": "bare α-MoO₃(010)", "note": "O* + GeF₄ → O–GeF₃* + F*. Ge goes to a terminal O of the same Mo atom. HSE06-D3(BJ) is less sure here. Its own record lists a doubt.", "r²SCAN+rVV10": 0.31, "HSE06-D3(BJ)": 0.64, "rev-vdW-DF2": 0.56, "RPBE": 1.47, "ωB97M-V": 0.55}], "agreement": {"margin": 0.03, "all methods but RPBE": {"on_each_member's_sign": {"agree": 3, "disagree": 0}, "on_each_pair's_order": {"agree": 3, "disagree": 0}}, "all methods": {"on_each_member's_sign": {"agree": 3, "disagree": 0}, "on_each_pair's_order": {"agree": 3, "disagree": 0}}, "HSE06-D3(BJ) against r²SCAN+rVV10": {"on_each_member's_sign": {"agree": 3, "disagree": 0}, "on_each_pair's_order": {"agree": 3, "disagree": 0}, "mean_difference": 0.21, "mean_absolute_difference_as_percent_of_the_mean_size": 12.9, "mean_absolute_difference_in_changes_between_members_as_percent_of_their_mean_size": 7.2}, "rev-vdW-DF2 against r²SCAN+rVV10": {"on_each_member's_sign": {"agree": 3, "disagree": 0}, "on_each_pair's_order": {"agree": 3, "disagree": 0}, "mean_difference": 0.37, "mean_absolute_difference_as_percent_of_the_mean_size": 22.8, "mean_absolute_difference_in_changes_between_members_as_percent_of_their_mean_size": 7.2}, "ωB97M-V against r²SCAN+rVV10": {"on_each_member's_sign": {"agree": 3, "disagree": 0}, "on_each_pair's_order": {"agree": 3, "disagree": 0}, "mean_difference": 0.0567, "mean_absolute_difference_as_percent_of_the_mean_size": 6.4, "mean_absolute_difference_in_changes_between_members_as_percent_of_their_mean_size": 9.2}, "RPBE against r²SCAN+rVV10": {"on_each_member's_sign": {"agree": 3, "disagree": 0}, "on_each_pair's_order": {"agree": 3, "disagree": 0}, "mean_difference": 1.33, "mean_absolute_difference_as_percent_of_the_mean_size": 81.7, "mean_absolute_difference_in_changes_between_members_as_percent_of_their_mean_size": 13.8}}}, {"quantity": "the adsorption energy, in eV", "methods_and_checks": ["A model of a step in thermal atomic layer etching. Materials and reagents are varied systematically, so this pair needn't be a known or workable etch. A star marks what is bound to the surface. Each gas is the one written molecule, though some would condense or form dimers, as those of Al and Ga do strongly. Plane-wave PAW DFT on slabs in the DFT code, with no zero-point terms. A learned potential proposed the structures, r²SCAN+rVV10 converged them, and any other method is a single point on those. This sort of step hasn't been checked against measurements on surfaces. RPBE has no dispersion term, so can put a state that dispersion binds, as it does a large adsorbed molecule, far too high. The methods' agreement is therefore also counted without it. A search with twice the effort and another seed led DFT to a highest saddle or a product over 0.1 eV lower in 8 of 28 repeated cases (by up to 1.19 eV), and to another sort of outcome in 3. On bare oxides alone, it found a lower one in 4 of 7. Products in which the halogen has also taken the site of one of the surface's O weren't sought, so the series leave out the few that turned up. "], "members": [{"member": "amorphous SiO₂ with 1.4 free OH per nm²", "note": "O* + GeF₄ → O–GeF₃* + F*. The reacting Si is in a strained three-membered ring, so it's probably more reactive than most of a silica surface. It's on the prepared surface, which can rebuild to a lower form. Its own record lists a doubt.", "r²SCAN+rVV10": -0.77, "HSE06-D3(BJ)": -0.61, "rev-vdW-DF2": -0.51, "RPBE": 0.35, "ωB97M-V": -0.71}, {"member": "bare MgO(100)", "note": "O* + GeF₄ → O–GeF₃* + F*. The gas is bound as an adduct, by its Ge to the surface's O. Its own record lists a doubt.", "r²SCAN+rVV10": -2.47, "HSE06-D3(BJ)": -2.46, "rev-vdW-DF2": -2.02, "RPBE": -1.13, "ωB97M-V": -2.34}, {"member": "bare monoclinic HfO₂(-111)", "note": "O* + GeF₄ → O–GeF₃* + F*. The gas is bound as an adduct, by its Ge to the surface's O. Its own record lists a doubt.", "r²SCAN+rVV10": -2.9, "HSE06-D3(BJ)": -2.67, "rev-vdW-DF2": -2.25, "RPBE": -0.8, "ωB97M-V": -2.85}, {"member": "bare wurtzite ZnO(10-10)", "note": "O* + GeF₄ → O–GeF₃* + F*. The gas is bound as an adduct, by its Ge to the surface's O. Its own record lists a doubt.", "r²SCAN+rVV10": -2.58, "HSE06-D3(BJ)": -2.52, "rev-vdW-DF2": -2.13, "RPBE": -1.32, "ωB97M-V": -2.6}, {"member": "bare α-MoO₃(010)", "note": "O* + GeF₄ → O–GeF₃* + F*. HSE06-D3(BJ) is less sure here. Its own record lists a doubt.", "r²SCAN+rVV10": -0.41, "HSE06-D3(BJ)": -0.29, "rev-vdW-DF2": -0.22, "RPBE": 0.36, "ωB97M-V": -0.36}], "agreement": {"margin": 0.03, "all methods but RPBE": {"on_each_member's_sign": {"agree": 5, "disagree": 0}, "on_each_pair's_order": {"agree": 10, "disagree": 0}}, "all methods": {"on_each_member's_sign": {"agree": 3, "disagree": 2}, "on_each_pair's_order": {"agree": 7, "disagree": 2, "too_close_to_tell": 1}}, "HSE06-D3(BJ) against r²SCAN+rVV10": {"on_each_member's_sign": {"agree": 5, "disagree": 0}, "on_each_pair's_order": {"agree": 10, "disagree": 0}, "mean_difference": 0.116, "mean_absolute_difference_as_percent_of_the_mean_size": 6.4, "mean_absolute_difference_in_changes_between_members_as_percent_of_their_mean_size": 8.0}, "rev-vdW-DF2 against r²SCAN+rVV10": {"on_each_member's_sign": {"agree": 5, "disagree": 0}, "on_each_pair's_order": {"agree": 10, "disagree": 0}, "mean_difference": 0.4, "mean_absolute_difference_as_percent_of_the_mean_size": 21.9, "mean_absolute_difference_in_changes_between_members_as_percent_of_their_mean_size": 16.3}, "ωB97M-V against r²SCAN+rVV10": {"on_each_member's_sign": {"agree": 5, "disagree": 0}, "on_each_pair's_order": {"agree": 10, "disagree": 0}, "mean_difference": 0.054, "mean_absolute_difference_as_percent_of_the_mean_size": 3.4, "mean_absolute_difference_in_changes_between_members_as_percent_of_their_mean_size": 4.6}, "RPBE against r²SCAN+rVV10": {"on_each_member's_sign": {"agree": 3, "disagree": 2}, "on_each_pair's_order": {"agree": 7, "disagree": 2, "too_close_to_tell": 1}, "mean_difference": 1.32, "mean_absolute_difference_as_percent_of_the_mean_size": 72.2, "mean_absolute_difference_in_changes_between_members_as_percent_of_their_mean_size": 42.4}}}, {"quantity": "the reaction energy, in eV", "methods_and_checks": ["A model of a step in thermal atomic layer etching. Materials and reagents are varied systematically, so this pair needn't be a known or workable etch. A star marks what is bound to the surface. Each gas is the one written molecule, though some would condense or form dimers, as those of Al and Ga do strongly. Plane-wave PAW DFT on slabs in the DFT code, with no zero-point terms. A learned potential proposed the structures, r²SCAN+rVV10 converged them, and any other method is a single point on those. This sort of step hasn't been checked against measurements on surfaces. RPBE has no dispersion term, so can put a state that dispersion binds, as it does a large adsorbed molecule, far too high. The methods' agreement is therefore also counted without it. A search with twice the effort and another seed led DFT to a highest saddle or a product over 0.1 eV lower in 8 of 28 repeated cases (by up to 1.19 eV), and to another sort of outcome in 3. On bare oxides alone, it found a lower one in 4 of 7. Products in which the halogen has also taken the site of one of the surface's O weren't sought, so the series leave out the few that turned up. "], "members": [{"member": "amorphous SiO₂ with 1.4 free OH per nm²", "note": "O* + GeF₄ → O–GeF₃* + F*. The reacting Si is in a strained three-membered ring, so it's probably more reactive than most of a silica surface. It's on the prepared surface, which can rebuild to a lower form. It's to the product of this one path. Its own record lists a doubt. ", "r²SCAN+rVV10": -2.14, "HSE06-D3(BJ)": -2.08, "rev-vdW-DF2": -1.73, "RPBE": -1.03, "ωB97M-V": -2.06}, {"member": "bare MgO(100)", "note": "O* + GeF₄ → O–GeF₃* + F*. It's to the product of this one path. Its own record lists a doubt.", "r²SCAN+rVV10": -0.21, "HSE06-D3(BJ)": -0.31, "rev-vdW-DF2": -0.05, "RPBE": 0.49, "ωB97M-V": -0.14}, {"member": "bare monoclinic HfO₂(-111)", "note": "O* + GeF₄ → O–GeF₃* + F*. It's to the lowest product that was found, and not the path's own. In that product the ligand is mainly on another metal atom than the reacting one. Its own record lists a doubt.", "r²SCAN+rVV10": -3.27, "HSE06-D3(BJ)": -3.07, "rev-vdW-DF2": -2.61, "RPBE": -1.17, "ωB97M-V": -3.23}, {"member": "bare wurtzite ZnO(10-10)", "note": "O* + GeF₄ → O–GeF₃* + F*. It's to the product of this one path. Its own record lists a doubt.", "r²SCAN+rVV10": -2.31, "HSE06-D3(BJ)": -2.07, "rev-vdW-DF2": -1.85, "RPBE": -0.94, "ωB97M-V": -2.35}, {"member": "bare α-MoO₃(010)", "note": "O* + GeF₄ → O–GeF₃* + F*. HSE06-D3(BJ) is less sure here. It's to the product of this one path. Its own record lists a doubt.", "r²SCAN+rVV10": 0.19, "HSE06-D3(BJ)": 0.49, "rev-vdW-DF2": 0.43, "RPBE": 1.36, "ωB97M-V": 0.42}], "agreement": {"margin": 0.03, "all methods but RPBE": {"on_each_member's_sign": {"agree": 5, "disagree": 0}, "on_each_pair's_order": {"agree": 9, "disagree": 0, "too_close_to_tell": 1}}, "all methods": {"on_each_member's_sign": {"agree": 4, "disagree": 1}, "on_each_pair's_order": {"agree": 9, "disagree": 1}}, "HSE06-D3(BJ) against r²SCAN+rVV10": {"on_each_member's_sign": {"agree": 5, "disagree": 0}, "on_each_pair's_order": {"agree": 9, "disagree": 0, "too_close_to_tell": 1}, "mean_difference": 0.14, "mean_absolute_difference_as_percent_of_the_mean_size": 11.1, "mean_absolute_difference_in_changes_between_members_as_percent_of_their_mean_size": 10.9}, "rev-vdW-DF2 against r²SCAN+rVV10": {"on_each_member's_sign": {"agree": 5, "disagree": 0}, "on_each_pair's_order": {"agree": 10, "disagree": 0}, "mean_difference": 0.386, "mean_absolute_difference_as_percent_of_the_mean_size": 23.8, "mean_absolute_difference_in_changes_between_members_as_percent_of_their_mean_size": 13.5}, "ωB97M-V against r²SCAN+rVV10": {"on_each_member's_sign": {"agree": 5, "disagree": 0}, "on_each_pair's_order": {"agree": 10, "disagree": 0}, "mean_difference": 0.076, "mean_absolute_difference_as_percent_of_the_mean_size": 5.7, "mean_absolute_difference_in_changes_between_members_as_percent_of_their_mean_size": 6.4}, "RPBE against r²SCAN+rVV10": {"on_each_member's_sign": {"agree": 4, "disagree": 1}, "on_each_pair's_order": {"agree": 9, "disagree": 1}, "mean_difference": 1.29, "mean_absolute_difference_as_percent_of_the_mean_size": 79.4, "mean_absolute_difference_in_changes_between_members_as_percent_of_their_mean_size": 33.9}}}]}